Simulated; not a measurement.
{"material": "Pm-3m LaPb₃(111) on P6₃mc CdBr₂(0001) [4H polytype]", "family": "metals on semiconductors and insulators", "design": {"substrate": "CdBr2", "film": "LaPb3", "fit": 1}, "method": "One abrupt interface between two stoichiometric slabs in vacuum, at 0 K, with the film strained to the substrate. Indices are on the axes of each space group's standard setting. Each crystal was relaxed beforehand in r²SCAN+rVV10 in VASP. The learned potential PET-MAD ranked its faces and endings, and with D3 chose the arrangement, and but for magnetic metals and some other magnets set the film's thinning and inner displacements and each slab's far face, which DFT holds as they are. r²SCAN+rVV10 in our DFT code (PAW, 480 eV, dipole correction) relaxed up to 6 Å on each side of the interface, and the same atoms of each slab alone, for up to three pairs of endings. The values are those of the pair with the highest work of separation less the cost of its two cuts, which is the potential's less what the bare slabs gain in DFT. Band edges are those of the unstrained bulk crystals in HSE06, plus any spin–orbit shift from r²SCAN in VASP, lined up by the atoms' potentials in each slab's middle, and followed to the interface along any field there.", "check_against_measurements": {"summary": "The barriers were compared with published measurements on 249 pairs, whatever face was measured and with a pair's two barriers related by its measured gap, and were 0.45 eV off for electrons and 0.53 for holes (root mean square), with the largest misses on wide gaps. Their differences between two substrates under one metal beat predicting none, though for electrons only narrowly without the gaps of over 5 eV, but those between two metals on one substrate didn't: they were 0.44 eV off against 0.38, though 70% of those measured at 0.2 eV or more had the right sign. The works were compared with those of 62 pairs, mostly from liquid drops on ceramics or glass and then raised by 28% (the median by which the solid metals' calculated surface energies exceed their liquids' measured surface tensions), and were 0.76 J/m² too high on average, most of all on nitrides, SiC and diamond, and their differences were worse than predicting none (1.04 against 0.54 J/m²). The dipole is unchecked. Where two metals' barriers were calculated to differ by 0.65 eV or more, the measured difference was typically a third of that, so a ranking of metals is the calculation's, and may not hold in real contacts. The 25 electron barriers that were calculated at 0.6 eV or less, with 1.5 eV or more for holes, were 0.5 eV too low on average. About a fifth of the library was added after this comparison: most of its magnets, ordered alloys and semimetals, every crystal of over 24 atoms, and those with Pr, Nd or a noble gas. Eleven electron barriers with those metals, seven of them Cr's, were then 0.77 eV off, or 0.43 without Cr on BN, which was 2.2 eV too low. Three more were stopped unfinished.", "properties": {"electron barrier": {"bar": "missed, with an error in a change of substrate of 0.63 eV, against a bar of 0.40 and 1.31 for predicting no change", "least_change_taken_as_resolved": "0.65 eV"}, "hole barrier": {"bar": "missed, with an error in a change of substrate of 0.80 eV, against a bar of 0.40 and 1.71 for predicting no change", "least_change_taken_as_resolved": "0.8 eV"}}, "failed": {"a barrier's change between two metals on one substrate": "an error of 0.44 eV, against a bar of 0.40 and 0.38 for predicting no change", "work of separation": "an error in a change of 1.04 J/m², against a bar of 0.45 and 0.54 for predicting no change"}}, "known_limit": "Against measurements of liquid metals on crystals with a gap, this method's works of separation did worse than predicting no change. They are those of ideal, clean faces, and can be many times the measured ones, above all on diamond, SiC and nitrides.", "warnings": ["Nothing tests how far the two crystals would react in time, or whether this interface could be grown. Other faces, endings or oxygen contents can give very different values."], "caution": "Some of these results are doubtful; see the notes after them.", "substrate": {"formula": "CdBr2", "space_group": "P6_3mc", "lattice_lengths_A": [3.99, 3.99, 12.612], "face": "(0001)", "cells_in_the_ending": 1, "outer_planes_before_relaxing": "Br, Cd at 1.6 Å", "on_the_relaxed_bare_face": "each element's outermost atom lies at a depth of 0.0 Å for Br and 1.6 Å for Cd", "hse06_gap_eV": 3.89, "r2scan_rvv10_gap_without_spin_orbit_coupling_eV": 3.42, "spin_orbit_coupling_included": true, "bare_ionisation_energy_eV": 7.82, "bare_electron_affinity_eV": 3.94}, "film": {"formula": "LaPb3", "space_group": "Pm-3m", "lattice_lengths_A": [4.921, 4.921, 4.921], "face": "(111)", "cells_in_the_ending": 1, "outer_planes_before_relaxing": "LaPb₃, LaPb₃ at 2.8 Å", "on_the_relaxed_bare_face": "each element's outermost atom lies at a depth of 0.0 Å for Pb and 0.3 Å for La", "note": "The lattice lengths are the unstrained crystal's, and the bare levels the strained film's.", "bare_work_function_eV": 3.69}, "fit": "1 cell of LaPb₃(111) on 3 of CdBr₂(0001), with [1-10] along [1-100], in 41.4 Å² and 56 atoms; the film is strained by −0.7% and −0.7% in the plane and +0.8% along its normal", "values": {"electron_barrier_eV": 0.03, "hole_barrier_eV": 3.86, "work_of_separation_J_per_m2": 0.35, "shortest_distance_across_A": 3.29, "interface_dipole_eV": -0.28}, "standard_errors": {"electron_barrier_eV": 0.2, "hole_barrier_eV": 0.2, "interface_dipole_eV": 0.2}, "definitions": {"electron_barrier_eV": "The substrate's conduction edge less the Fermi level.", "hole_barrier_eV": "The Fermi level less the substrate's valence edge.", "work_of_separation_J_per_m2": "The energy to part the interface into two relaxed slabs, with the film still strained.", "shortest_distance_across_A": "The shortest distance between an atom of the substrate and one of the film.", "interface_dipole_eV": "How far joining raises the film's levels against the substrate's, from where a common vacuum level puts them.", "standard_errors": "Rough allowances for tied endings, a field in a slab, charge in r²SCAN's bands or a semimetal's gap on the k-mesh. They aren't statistical, and leave out the method's own error."}, "search": ["the learned potential PET-MAD, with D3's dispersion, relaxed 32 placings, and has a work of separation of 0.49 J/m² for this one", "CdBr₂ ends, before relaxing and in one cell of its face, in Br, Cd at 1.6 Å", "LaPb₃ ends, before relaxing and in one cell of its face, in LaPb₃, LaPb₃ at 2.8 Å", "this CdBr₂ is the 4H polytype, with four planes of anions to a repeat"], "other_endings": [], "bonding": "shortest distance across 3.29 Å (La–Br, the film's atom first); contacts within 1.17 times their covalent radii and 0.7 Å of both atoms' shortest: La–Br 2.4 per nm² at 3.29 Å", "structure": {"cell_A": [[0.0, 6.911, 0.0], [-5.985, -3.455, 0.0], [0.0, 0.0, 50.4]], "symbols": "Br Cd Br Br Cd Br Br Cd Br Br Cd Br Br Cd Br Br Cd Br Br Cd Br Br Cd Br Br Cd Br Br Cd Br Br Cd Br Br Cd Br La Pb Pb Pb La Pb Pb Pb La Pb Pb Pb La Pb Pb Pb La Pb Pb Pb", "substrate_atoms": 36, "positions_from_the_learned_potential_A": [[-3.99, 2.3, 6.87], [-1.99, 1.15, 8.43], [-3.99, -0.0, 9.99], [-2.0, 1.15, 13.13], [-3.99, 2.3, 14.7], [-3.99, 0.0, 16.27], [-3.99, 2.3, 19.44], [-2.0, 1.15, 21.01], [-3.99, 0.0, 22.58], [-1.96, 1.11, 25.67], [-3.97, 2.28, 27.17], [-3.98, -0.02, 28.77], [-5.98, -1.16, 6.87], [-3.99, 4.6, 8.43], [-5.98, 3.45, 9.99], [-3.99, -2.3, 13.13], [-0.0, 2.3, 14.7], [0.0, 0.0, 16.27], [-0.0, 2.3, 19.44], [-3.99, -2.3, 21.01], [0.0, 0.0, 22.58], [-4.03, 4.58, 25.67], [-5.98, -1.14, 27.17], [-5.98, 3.44, 28.9], [-1.99, 5.75, 6.87], [-5.98, 1.15, 8.43], [-2.0, 3.45, 9.99], [-5.98, 1.15, 13.13], [-2.0, 5.76, 14.7], [-2.0, 3.46, 16.27], [-2.0, 5.76, 19.44], [-5.98, 1.15, 21.01], [-2.0, 3.46, 22.58], [-5.97, 1.18, 25.67], [-2.01, 5.73, 27.17], [-1.99, 3.44, 28.73], [-3.98, -0.01, 43.24], [-0.99, 1.73, 43.52], [-0.99, 5.16, 43.53], [-3.95, 3.45, 43.53], [-5.97, 3.44, 40.49], [-2.95, 5.11, 40.64], [-2.94, 1.77, 40.64], [-0.06, 3.44, 40.64], [-1.98, 3.43, 37.76], [-4.97, 1.7, 37.76], [-4.97, -1.75, 37.76], [-1.98, -0.02, 37.76], [-3.98, -0.03, 35.05], [-1.02, 1.76, 34.83], [-1.01, 5.11, 34.84], [-3.92, 3.43, 34.83], [-0.0, 6.89, 32.13], [-2.99, 5.15, 32.02], [-2.98, 1.72, 32.01], [-5.98, -0.02, 32.01]], "relaxed_positions_A": [[-3.99, 2.3, 6.87], [-1.99, 1.15, 8.43], [-3.99, -0.0, 9.99], [-2.0, 1.15, 13.13], [-3.99, 2.3, 14.7], [-3.99, 0.0, 16.27], [-3.99, 2.3, 19.44], [-2.0, 1.15, 21.01], [-3.99, 0.0, 22.58], [-1.97, 1.12, 25.67], [-3.97, 2.28, 27.21], [-3.99, -0.02, 28.78], [-5.98, -1.16, 6.87], [-3.99, 4.6, 8.43], [-5.98, 3.45, 9.99], [-3.99, -2.3, 13.13], [0.0, 2.3, 14.7], [0.0, 0.0, 16.27], [0.0, 2.3, 19.44], [-3.99, -2.3, 21.01], [0.0, 0.0, 22.58], [-4.02, 4.57, 25.67], [-5.98, -1.15, 27.21], [-5.98, 3.43, 28.9], [-1.99, 5.75, 6.87], [-5.98, 1.15, 8.43], [-2.0, 3.45, 9.99], [-5.98, 1.15, 13.13], [-2.0, 5.76, 14.7], [-2.0, 3.46, 16.27], [-2.0, 5.76, 19.44], [-5.98, 1.15, 21.01], [-2.0, 3.46, 22.58], [-5.98, 1.17, 25.66], [-2.0, 5.73, 27.21], [-1.99, 3.44, 28.77], [-3.97, 0.02, 43.26], [-0.99, 1.76, 43.54], [-0.98, 5.18, 43.55], [-3.94, 3.47, 43.56], [-5.97, 3.46, 40.52], [-2.94, 5.13, 40.66], [-2.93, 1.8, 40.66], [-0.05, 3.47, 40.66], [-1.97, 3.46, 37.78], [-4.96, 1.73, 37.78], [-4.96, -1.73, 37.78], [-1.97, 0.0, 37.78], [-3.97, 0.0, 35.07], [-1.01, 1.78, 34.86], [-1.0, 5.14, 34.88], [-3.91, 3.46, 34.86], [-0.01, 6.86, 32.2], [-3.02, 5.17, 32.05], [-3.0, 1.67, 32.04], [-5.95, -0.05, 32.05]], "largest_force_eV_per_A": 0.013}, "notes_on_the_results": {"warnings": ["The Fermi level has reached r²SCAN's own conduction band, whose carriers hold it back, so the barriers are less sure. The edges are read just behind the relaxed atoms."]}, "run_times": ["structure search with the learned potential PET-MAD and D3 (56 atoms): 70 s on 16 vCPUs (AMD EPYC).", "r²SCAN+rVV10 potentials and edges of a bulk crystal in our DFT code (6 atoms): 5 s on 16 vCPUs (AMD EPYC).", "HSE06 band edges of a bulk crystal in our DFT code (6 atoms): 9 s on 16 vCPUs (AMD EPYC).", "r²SCAN+rVV10 relaxation of a slab in our DFT code, 3 runs (20 to 56 atoms): 31 to 320 s each on 16 vCPUs (Intel Xeon).", "r²SCAN+rVV10 single point of a slab in our DFT code, 3 runs (20 to 56 atoms): 46 to 120 s each on 16 vCPUs (Intel Xeon)."]}